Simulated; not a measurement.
{"formula": "FrBi2F7", "space_group": "Cmmm", "property": "band gap", "method": {"name": "HSE06, without phonons or spin–orbit coupling, but for the values that name the coupling", "program": "dft", "known_error": "In our tests on 56 compounds of Tl, Pb or Bi, HSE06 without spin–orbit coupling missed the measured gap by 0.5 eV on average, and was usually too wide."}, "notes": ["HSE06's band edges were sought on its k-mesh, at points where the ground state's bands lie at or near their edges, and where its own levels pointed to a narrower gap. So a place that symmetry doesn't fix is usually taken from those bands, and is only rough.", "The change that spin–orbit coupling makes to the gap is from HSE06 made self-consistent with it.", "In our tests on 16 gaps under 4 eV, HSE06 with the coupling was 0.2 eV narrower than measured on average, and it can be 1 eV narrower in an ionic crystal.", "Coordinates of k are in the reciprocal axes of the conventional cell.", "The remaining notes are on the crystal's structure and ground state.", "Nearly all the compounds of Fr from which the hull is built are copies of like elements' compounds, so a missing competing phase is likelier than usual."], "caution": "The crystal's structure or ground state is in some doubt; see the notes after the results.", "values": {"band_gap_eV": 4.89, "gap_type": "indirect, but nearly direct", "valence_top_at": "zone-boundary point k = (0, 0, 0.5)", "conduction_bottom_at": "near k = (0, 0.44, 0.5)", "least_direct_gap_eV": 4.9, "least_direct_gap_at": "zone-boundary point k = (0, 0, 0.5)", "band_gap_with_spin_orbit_eV": 3.86, "gap_type_with_spin_orbit": "indirect", "least_direct_gap_with_spin_orbit_eV": 3.93}, "structure": {"cell": {"a": 7.283, "b": 11.992, "c": 4.559}, "sites": [["Fr", "2a", 0, 0, 0], ["Bi", "4j", 0, 0.3075, 0.5], ["F", "2c", 0.5, 0, 0.5], ["F", "4i", 0, 0.292, 0], ["F", "8q", 0.1868, 0.1487, 0.5]], "relaxed_in": "r²SCAN", "starting_structure": "a guess, made by putting other elements into another crystal's structure, with its cell estimated from like compounds, by learned potentials and a fit to DFT's volumes"}, "ground_state": {"method": "r²SCAN", "program": "dft", "energy_above_hull_meV_per_atom": 12, "band_gap_eV": 4.16, "band_gap_with_spin_orbit_eV": 3.16, "magnetic_order": "none"}, "notes_on_the_results": {"notes": ["At their nearest, the two edges' k-points lie 0.23 Å⁻¹ apart.", "The remaining notes are on the crystal's structure and ground state.", "The crystal lies 12 meV per atom above another structure of this formula, one built by analogy with a form of CsSb₂F₇, in space group C2/c."]}, "run_times": {"this_property": ["HSE06 single point with band energies, 2 runs (10 atoms, 36 k-points): 17 s (bands at 2 k-points) and 24 s (bands at 7 k-points) on 16 vCPUs (Intel Xeon).", "HSE06+SOC single point with band energies (10 atoms, 36 k-points, bands at 2 k-points): 4.7 min on 32 vCPUs (Intel Xeon).", "Together these used 2.7 vCPU-hours."]}}